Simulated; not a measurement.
{"formula": "Sc6MoBi2", "space_group": "P-62m", "property": "orbital make-up of the electronic states", "method": {"name": "r²SCAN, with Löwdin's projections of the states", "program": "our DFT code", "known_error": "In our tests on 61 crystals, our DFT code and VASP agreed within 0.05 eV on a centre and 1 point on a share nine times in ten, but another choice of orbitals often changes a share by 10 to 60% of itself, and typically moves a centre by 0.1 eV, or by 0.3 for an early metal's d and 0.7 for a metal's p."}, "notes": ["Our DFT code projects the states on free atoms' orbitals, made orthogonal by Löwdin's method, and our own script averages over energy, so counts and shares are approximate.", "A shell's centre is the mean energy of the middle 80% of its filled states, over all its element's atoms, and its marks are the means around their 10% and 90% points. Its count includes its share of the bonds, so a formally empty shell has one too.", "Energies are from the Fermi level, and states are counted down to −17 eV. A shell may have gaps between its marks, so its centre is a mean and needn't be a level. Weight in a distant band can pull a mark far out, and the centre too.", "Densities of states are of both spins, and are converged to about 5%, except beside narrow peaks and in dips. Those at the Fermi level are averaged over about 0.1 eV, so beside a steep edge they take in its tail.", "The rest of the states lies in shells that aren't named, such as most elements' outer s, or in no orbital, as between the atoms. Most metals' empty p shells aren't projected on, so their neighbours' counts and shares take in part of that weight.", "The d shell of Sc is wide enough to take in part of the neighbours' states, so its weight in the filled states and at the Fermi level can be too high.", "These states are calculated without spin–orbit coupling, which would split Bi 6p."], "values": {"filled_shells": {"Sc 3d": {"electrons_per_atom": 1.8, "centre_eV": -1.41, "lower_mark_eV": -3.5, "upper_mark_eV": -0.3}, "Mo 4d": {"electrons_per_atom": 5.7, "centre_eV": -1.47, "lower_mark_eV": -2.2, "upper_mark_eV": -1.0}, "Bi 6s": {"electrons_per_atom": 1.7, "centre_eV": -11.45, "lower_mark_eV": -11.8, "upper_mark_eV": -9.8}, "Bi 6p": {"electrons_per_atom": 4.1, "centre_eV": -3.06, "lower_mark_eV": -4.5, "upper_mark_eV": -1.3}}, "states_at_the_fermi_level_per_eV_per_atom": 0.37, "mean_states_per_eV_per_atom_in_ranges_from_the_fermi_level": {"−1.5 to 0 eV": 0.91, "−0.3 to 0 eV": 0.7, "0 to 0.3 eV": 0.42, "0 to 1.5 eV": 1.02}, "shares_at_the_fermi_level_percent": {"Sc 3d": 85, "Bi 6p": 3, "Mo 4d": 2, "the rest": 10}, "states_at_the_fermi_level_per_eV_per_atom_of_its_element": {"Sc 3d": 0.48, "Mo 4d": 0.068, "Bi 6s": 0.005, "Bi 6p": 0.046}}, "structure": {"cell": {"a": 7.731, "c": 4.12}, "sites": [["Sc", "3f", 0.3913, 0, 0], ["Sc", "3g", 0.7663, 0, 0.5], ["Mo", "1a", 0, 0, 0], ["Bi", "2d", "1/3", "2/3", 0.5]], "relaxed_in": "r²SCAN", "starting_structure": "a guess, made by putting other elements into another crystal's structure, and relaxing or resizing it with learned potentials"}, "ground_state": {"method": "r²SCAN", "program": "our DFT code", "energy_above_hull_meV_per_atom": 0, "magnetic_order": "none"}, "notes_on_the_results": {"notes": ["Within 1.5 eV of the Fermi level the density of states, per eV and atom and averaged over about 0.1 eV, is highest (2.26) at +1.20 eV. It stays above half of that from +1.07 to +1.38 eV. Within 1.5 eV of the Fermi level it is lowest (0.30) at −0.95 eV."]}, "run_times": {"this_property": ["Our DFT code, r²SCAN single point with density of states (9 atoms, 324 k-points, 1,600-point k-mesh for the density of states): 22 s on 16 vCPUs (AMD EPYC)."]}}